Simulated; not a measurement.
{"property": "ideal shear strength", "host": "ZrC", "host_structure": "rock-salt", "load": "shear on (1 1 1) along [1 1 -2]", "series": ["Ideal strengths of rock-salt ZrC", "The ideal strength of rock-salt crystals in shear on (1 1 1) along [1 1 -2]"], "definition": "The crystal's (1 1 1) planes, whose normal is z, are sheared evenly towards [1 1 -2], which is x, with its atoms and the other five stresses relaxed. The ideal strength is the first peak of the true stress against the engineering strain, along a path that keeps the cell's periodicity and the symmetry that the load leaves. It is an upper bound for a crystal with no defects, and real ones usually fail far below it.", "method": "r²SCAN, PBEsol and RPBE each relaxed the crystal and followed its own path, in VASP 6.6.1 (a patched build), in a cell of 2 atoms with 5,832 k-points and Methfessel–Paxton smearing of 0.2 eV. All values are from plane waves to 600 eV and the PAW datasets Zr_sv_GW and C_GW_new. Stresses were corrected for the basis's Pulay stress. An optimiser of ours relaxed whatever the load's symmetry leaves free, until what was left should change the stress by about 1% or 0.02 GPa, though a point, even the peak, can be some 6% high where the crystal is about to give way. The highest point was then nudged, within that symmetry, and relaxed again more tightly. A fall of under 2% or 0.12 GPa isn't counted as a peak. The peak is the highest calculated point, so its strain can be off by half a step, and its stress can be about 2% low. The runs had no spin, and at the highest stress a start from parallel moments found no lower state. r²SCAN's path was tested near its highest stress, and further back if it was unstable there. The test took the phonons by finite displacements (Phonopy), at the 16 wavevectors of a supercell of 32 atoms with 168 k-points, and long waves in every direction from the elastic constants under that stress. It misses instabilities at other wavevectors, and any that has healed by that strain. Wavevectors are in the conventional cell's reciprocal vectors. A long wave's stiffness isn't given where a phonon at Γ is imaginary. There is no spin–orbit coupling, zero-point motion or temperature.", "known_errors": "On the cases calculated so far, the main method missed its check against published measurements, most of them taken from abstracts or at second hand: a crystal's lowest limit in shear differed from the stress at an indenter's first pop-in by 38% (1.9 GPa) at the median of 22 crystals, and was the higher in 12, and the order was right in 83% of the pairs whose measurements differ by over 30%. In a sample of cases, a finer k-mesh with less smearing moved most peaks by under 1%, but several metals' by up to 7%. Where a curve pauses, the mesh can also decide whether that pause counts as the first peak, and so change the value severalfold. Single points in a second code, our DFT code, on the same structures gave most peak stresses within 2%, and all over 1 GPa within 6%. A metal's first slope is less certain than its peak. ", "peak_stress_GPa": {"r2SCAN": 49.9, "PBEsol": 50.9, "RPBE": 44.7}, "agreement": "The methods span 6.2 GPa, or 13% of their mean size.", "strain_at_the_peak_percent": {"r2SCAN": 45.5, "PBEsol": 42.0, "RPBE": 42.0}, "how_the_path_ends": {"r2SCAN, PBEsol and RPBE": "The stress passes through a smooth peak."}, "earlier_instability": "In r²SCAN the path becomes unstable at about 16.5% strain and 28.5 GPa, which is 57% of its highest stress, by a soft phonon at q = (1, 0, 0). Beyond that the crystal would leave this path. It may fail there, or turn into a less symmetric form that carries more, which wasn't followed.", "peak_stress_over_modulus_under_this_load_r2SCAN": 0.286, "unstrained_crystal": {"space_group": "Fm-3m (225)", "conventional_cell_to_which_the_indices_refer": {"r2SCAN": {"a_ang": 4.712}, "PBEsol": {"a_ang": 4.671}, "RPBE": {"a_ang": 4.734}}, "modulus_under_this_load_from_the_elastic_constants_r2SCAN_GPa": 174, "the_same_from_a_parabola_through_the_path's_first_three_points_r2SCAN_GPa": 175, "structure_r2SCAN": {"cell_ang": [[-0.962, 1.666, 2.721], [-0.962, -1.666, 2.721], [1.924, 0.0, 2.721]], "atoms_ang": ["Zr 0.000 0.000 0.000", "C 0.000 0.000 4.081"]}}, "path_r2SCAN": {"columns": ["strain_percent", "stress_GPa", "energy_meV_per_atom", "volume_change_percent", "strain_along_z_percent", "the_Zr–C_bond_that_stretches_most_ang"], "rows": ["0.0 | 0.0 | 0.0 | 0.0 | 0.0 | 2.356", "1.4 | 2.47 | 1.4 | 0.0 | 0.0 | 2.364", "3.5 | 6.25 | 8.9 | 0.1 | 0.1 | 2.376", "7.0 | 12.6 | 35.8 | 0.4 | 0.4 | 2.399", "10.5 | 18.8 | 80.4 | 0.9 | 0.9 | 2.423", "14.0 | 24.7 | 142.1 | 1.7 | 1.5 | 2.45", "17.5 | 30.0 | 219.6 | 2.6 | 2.3 | 2.479", "21.0 | 34.9 | 311.4 | 3.8 | 3.2 | 2.51", "24.5 | 39.1 | 415.7 | 5.1 | 4.3 | 2.543", "28.0 | 42.7 | 530.5 | 6.6 | 5.5 | 2.577", "31.5 | 45.6 | 654.1 | 8.1 | 6.8 | 2.613", "35.0 | 47.6 | 784.5 | 9.9 | 8.3 | 2.651", "38.5 | 49.0 | 919.8 | 11.8 | 9.9 | 2.69", "42.0 | 49.8 | 1058.8 | 13.8 | 11.7 | 2.731", "45.5 | 49.9 | 1201.2 | 15.9 | 13.8 | 2.773", "49.0 | 49.0 | 1341.6 | 18.1 | 16.0 | 2.817", "52.5 | 47.1 | 1483.2 | 20.1 | 18.6 | 2.861"]}, "tests_of_stability_r2SCAN": {"columns": ["strain_percent", "lowest_phonon", "stiffness_of_the_softest_long_wave_GPa"], "rows": ["14.0 | 2.63 THz at q = (1, 0, 0) | 107.6", "17.5 | 1.66i THz at q = (1, 0, 0) | 87.1", "21.0 | 4.10i THz at q = (1, 0, 0) | –", "24.5 | 6.00i THz at q = (1, 0, 0) | –", "38.5 | 11.40i THz at Γ | –"]}, "path_PBEsol_strain_percent_and_stress_GPa": "0.0 0.0; 1.4 2.52; 3.5 6.37; 7.0 12.8; 10.5 19.2; 14.0 25.2; 17.5 30.7; 21.0 35.8; 24.5 40.0; 28.0 43.7; 31.5 46.6; 35.0 48.8; 38.5 50.2; 42.0 50.9; 45.5 50.8; 49.0 49.4", "path_RPBE_strain_percent_and_stress_GPa": "0.0 0.0; 1.4 2.26; 3.5 5.74; 7.0 11.6; 10.5 17.2; 14.0 22.6; 17.5 27.6; 21.0 31.9; 24.5 35.7; 28.0 38.8; 31.5 41.4; 35.0 43.0; 38.5 44.2; 42.0 44.7; 45.5 44.5; 49.0 43.5", "at_the_highest_stress_r2SCAN": {"space_group": "C2/m (12)", "stresses_xx_yy_zz_yz_xz_xy_GPa_tension_positive": [-0.06, 0.0, -0.04, 0.0, 49.9, 0.0], "bonds_in_the_cell_with_their_lengths_unstrained_and_here_ang": ["4 Zr–C: 2.36 to 2.77", "2 Zr–C: 2.36 to 2.07"], "structure": {"cell_ang": [[0.244, 1.641, 3.095], [0.244, -1.641, 3.095], [3.226, 0.0, 3.095]], "atoms_ang": ["Zr 0.000 0.000 0.000", "C 1.857 0.000 4.643"]}}, "run_times": ["r²SCAN relaxation of the crystal, in VASP (2 atoms): 137 s on 16 vCPUs (AMD EPYC).", "r²SCAN relaxations along the path, in VASP, 2 runs (2 atoms): 1,246 to 1,301 s each on 16 vCPUs (AMD EPYC, Intel Xeon).", "r²SCAN single point at the peak, and a trial of moments, in VASP (2 atoms): 645 s on 16 vCPUs (Intel Xeon).", "r²SCAN phonons and stiffness of the unstrained crystal, in VASP (32 atoms): 1,185 s on 32 vCPUs (Intel Xeon).", "r²SCAN phonons and stiffness of the strained crystal, in VASP, 5 runs (32 atoms): 2,505 to 4,192 s each on 32 vCPUs (AMD EPYC, Intel Xeon).", "PBEsol relaxation of the crystal, in VASP (2 atoms): 30 s on 16 vCPUs (Intel Xeon).", "PBEsol relaxations along the path, in VASP (2 atoms): 858 s on 16 vCPUs (AMD EPYC).", "RPBE relaxation of the crystal, in VASP (2 atoms): 32 s on 16 vCPUs (AMD EPYC).", "RPBE relaxations along the path, in VASP (2 atoms): 754 s on 16 vCPUs (AMD EPYC)."]}